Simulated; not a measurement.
{"formula": "Gd2TiMoO8", "space_group": "I-4", "property": "Bader charges", "method": {"name": "r²SCAN, with Bader's analysis of the density", "program": "our DFT code", "known_error": "In our tests on over 100 crystals, our DFT code's and VASP's mean charges of an element differed by 0.01 e in the median, and by about 0.3 e at most, in perchlorates, where our DFT code's match a calculation with all the electrons."}, "notes": ["Sites are numbered by element in the order of the structure's list, and are given only where an element's atoms differ by 0.05 e or more.", "A Bader charge is not an oxidation state: in a salt it's usually smaller, and in an alloy it also counts how the atoms share the space.", "Our own script averages the atoms' charges, and gives any maximum of the density on a bond between two like atoms of a non-metal or metalloid to those atoms.", "The remaining notes are on the crystal's structure and ground state.", "The gap in r²SCAN is typically 20 to 30% too narrow, by our tests.", "r²SCAN can choose the wrong magnetic order, or give one to a crystal that really has none."], "structure": {"cell": {"a": 5.187, "c": 11.177}, "sites": [["Gd", "2a", 0, 0, 0], ["Gd", "2c", 0, 0.5, 0.25], ["Ti", "2b", 0, 0, 0.5], ["Mo", "2d", 0, 0.5, 0.75], ["O", "8g", 0.1574, 0.2537, 0.8333], ["O", "8g", 0.1659, 0.7488, 0.4121]], "relaxed_in": "r²SCAN", "starting_structure": "a guess, made by putting other elements into another crystal's structure, and relaxing or resizing it with learned potentials"}, "values": {"mean_charges_e": {"Gd": 2.24, "Ti": 2.27, "Mo": 2.8, "O": -1.19}, "charges_of_unlike_sites_e": {"O1": -1.11, "O2": -1.28}, "mean_basin_volumes_Å3": {"Gd": 13.8, "Ti": 7.7, "Mo": 9.4, "O": 13.2}}, "ground_state": {"method": "r²SCAN", "program": "our DFT code", "energy_above_hull_meV_per_atom": 0, "magnetic_order": "ferrimagnetic"}, "notes_on_the_results": {"notes": ["The remaining notes are on the crystal's structure and ground state.", "Its opposed Gd moments are equal, as in an antiferromagnet, and it counts as ferrimagnetic only because no symmetry relates their sites."]}, "run_times": {"this_property": ["Our DFT code, r²SCAN single point with Bader charges (12 atoms, 256 k-points, spin-polarised): 2.4 min on 4 vCPUs (Intel Xeon)."]}}